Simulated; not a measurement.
{"property": "local vibrational modes of a defect", "host": "Hf₀.₅Zr₀.₅O₂ in hafnia's polar orthorhombic form, with Hf and Zr in alternate (001) planes", "formula": "HfZrO4", "defect": "Si on a site of Hf paired with an interstitial O", "symbol": "Si_Hf–O_i", "charge": "+2", "space_group_of_the_host": "Pc", "series": ["Local modes of an interstitial O paired with another defect, in Hf₀.₅Zr₀.₅O₂ in hafnia's polar orthorhombic form, with Hf and Zr in alternate (001) planes", "Local modes of Si_Hf–O_i in Hf₀.₅Zr₀.₅O₂ in hafnia's polar orthorhombic form, with Hf and Zr in alternate (001) planes, by charge", "Local modes of Si_Hf–O_i(+2) across hosts"], "method": "Every value is calculated by DFT, and not measured, in the plane-wave PAW program VASP 6.6.1, and is in the meta-GGA r²SCAN unless it's under another method's name. The cell has 96 sites, on the lattice of r²SCAN in our DFT code, with one mean-value k-point, a cutoff of 500 eV and the PAW files Hf_sv_GW, O_GW_new, Si and Zr_sv_GW. Its charge has a uniform background, and its forces no correction for that. Each run began with a rough one in PBEsol, from neutral atoms, whose mismatch in charge can set off a BRMIX warning there. The form and spin that it starts from were the lowest at this charge in HSE06, in a search of many sites, shapes and spins in our DFT code, on an earlier build, in which this charge is stable for some Fermi levels. That leaves out states whose carrier spreads into the host's bands. Such a search misses a lower form in about 4% of cases. r²SCAN relaxed that start, and moved each light atom (Si#2, O#1 and O#3) by ±0.02 Å along three axes. The other force constants began as the perfect supercell's in r²SCAN, with guessed springs for new bonds. Those that a local mode needs were then calculated, by further moves along it, until at least 95% of it lay along calculated moves. That analysis is by our own code. To compare methods, the screened hybrid HSE06 and the GGAs PBEsol and RPBE were each set to relax the defect in that cell, and to move it there along the highest of those modes, up to three (only the highest of a degenerate set), allowing for a small change in their shape. All keep that one lattice. Each method's own would change its values. There is no dispersion term, spin–orbit coupling, temperature or zero-point expansion of the lattice.", "lab_check": "For modes of heavier atoms, r²SCAN passed a check against 45 measured lines in semiconductors, with none in an oxide. It found no mode for one. Its harmonic values of the rest were 2.0% off on average and 9% at worst, and its changes between defects in one host were 8% off, with the right sign in 269 of the 270 that were over 3%. HSE06 was about 2% off, and PBEsol and RPBE 3 to 4% too low. Over both H and heavier atoms, 45 isotope shifts were 4.6% off. Most of the measured lines were read in abstracts, reviews and tables, and no mode in a gap of the host's bands was among them.", "known_error": "In 95 defects in oxides, nitrides and other crystals with wide gaps, a cell of about twice this size changed local modes by 0.5% on average and 2.6% at most, but for one that relaxed otherwise. A 2×2×2 k-mesh changed those of about 120 defects by 0.2% on average and 3% at most. Harder PAW files at 950 eV changed 115 defects' modes by 0.5% on average and 7% at most. Moving every atom changed three defects' by at most 0.2%. A mode near a band's edge can count as local in one cell and not in another, and one can be missed if it's weakly localised, above all in a gap, or if it lies mostly on a displaced neighbour. Under 1,000 cm⁻¹ HSE06's values, which come from its forces, are now and then rough. ", "definitions": "A local mode here lies outside the perfect crystal's phonon bands (over 1% above their top, or in a gap and 2.5% clear of them), and has at least 30% of its kinetic energy on the light atoms and their neighbours. The defect's other atoms may have modes of their own, which are given apart, and only where they were calculated and lie over 2% above the bands. The point group is that of the atoms within about 3 Å of the defect, to 0.05 Å. Modes that it makes degenerate are given as one, at their mean, since the cell's shape and its k-points can split them, and can lower the point group too. Wavenumbers are harmonic unless they're called anharmonic, and are for each element's commonest isotope. Whether a mode shows in infrared absorption or Raman scattering isn't calculated. A light atom's force constants and own wavenumbers are with every other atom held, along its three principal axes, and aren't lines of a spectrum. Its quartiles are those of the wavenumbers among which its kinetic energy along that axis is shared once all atoms move. Inside the host's bands these are rough, since they rest mostly on the perfect crystal's force constants, and are no sharp lines. A small v is a vacancy.", "structure_in_r²SCAN": {"shape": "One O lies between the sites, with 1 O at 1.46 Å, 1 Si at 1.74 Å and 1 Zr at 2.43 Å. One Si lies 0.64 Å from a 7-fold site of Hf, with 4 O at 1.63 to 1.74 Å. One O lies between the sites, with 1 O at 1.47 Å, 1 Hf at 2.06 Å and 1 Zr at 2.22 Å. A 4-fold site of O is empty, 1.37 Å from the O, 2.77 Å from the Si and 1.22 Å from the O.", "point_group": "C1", "atoms_Å": {"O#1": "0.000 0.000 0.000", "Si#2": "-1.280 -0.531 1.050", "O#3": "0.689 3.774 -0.173", "O#4": "0.721 -1.246 -0.263", "O#5": "0.390 2.406 -0.625", "O#6": "-1.887 -1.714 0.099", "O#7": "-0.460 -1.183 2.316", "O#8": "-2.188 0.673 1.724", "Hf#9": "1.821 2.140 0.829", "Hf#10": "-1.055 4.938 0.674", "Zr#11": "1.363 4.974 -1.990", "Zr#12": "1.393 -0.143 -1.986"}, "largest_force_left_eV/Å": 0.008}, "electrons_in_r²SCAN": {"net_spin_μB": 0, "least_gap_within_one_spin_at_the_k_point_eV": 3.89, "energies_of_other_net_spins_above_it_unrelaxed_eV": {"2 μB": 3.3}}, "top_of_the_host's_phonon_bands_in_r²SCAN": "784 cm⁻¹, from the force constants of a perfect cell of 144 sites. Those lack the long-range field of the longest longitudinal optical waves, which may lie higher, or in a gap. Without that field a gap among the optical bands can also close, and a mode in it then isn't listed.", "local_modes": [{"r²SCAN_wavenumber_cm⁻¹": 941, "degeneracy": 1, "lies": "20% above the host's phonon bands", "motion": "It mainly stretches O#4–O#1.", "shares_of_its_kinetic_energy": {"O#4": 0.55, "O#1": 0.41}, "moves_for_a_longest_of_1": {"O#1": "-0.49 0.67 0.24", "Si#2": "0.02 0.12 0.03", "O#3": "0.01 0.08 0.02", "O#4": "0.50 -0.86 -0.06", "O#5": "-0.02 -0.07 -0.02", "O#6": "-0.04 -0.08 -0.06", "O#8": "0.07 -0.08 -0.05"}, "changes_of_bonds_with_those_moves": {"Si#2–O#6": 0.22, "Si#2–O#8": -0.21, "O#1–Si#2": -0.33, "O#1–O#4": 1.84, "O#1–Zr#12": 0.52, "O#3–O#5": 0.15}, "isotopes_in_r²SCAN": [{"change": "¹⁸O in place of ¹⁶O at O#1 and O#3", "wavenumber_cm⁻¹": 918, "shift_cm⁻¹": -23.3}, {"change": "¹⁸O in place of ¹⁶O at O#4", "wavenumber_cm⁻¹": 912, "shift_cm⁻¹": -29.4}], "by_method_cm⁻¹": {"r²SCAN": 941, "HSE06": 1034, "PBEsol": 927, "RPBE": 911}, "methods'_range_as_%_of_their_mean": 12.9}, {"r²SCAN_wavenumber_cm⁻¹": 926, "degeneracy": 1, "lies": "18% above the host's phonon bands", "shares_of_its_kinetic_energy": {"O#6": 0.39, "Si#2": 0.39, "O#8": 0.11, "O#7": 0.02}, "moves_for_a_longest_of_1": {"O#1": "0.16 -0.09 -0.09", "Si#2": "0.07 0.52 0.54", "O#4": "-0.09 0.15 -0.01", "O#6": "-0.43 -0.72 -0.54", "O#7": "-0.14 0.08 -0.18", "O#8": "0.28 -0.40 -0.21"}, "changes_of_bonds_with_those_moves": {"Si#2–O#6": 1.71, "Si#2–O#7": -0.48, "Si#2–O#8": -1.1, "O#1–Si#2": 0.26, "O#1–O#4": -0.34, "O#1–Zr#12": -0.17}, "isotopes_in_r²SCAN": [{"change": "³⁰Si in place of ²⁸Si at Si#2", "wavenumber_cm⁻¹": 914, "shift_cm⁻¹": -12.1}, {"change": "¹⁸O in place of ¹⁶O at O#6", "wavenumber_cm⁻¹": 908, "shift_cm⁻¹": -17.7}], "by_method_cm⁻¹": {"r²SCAN": 926, "HSE06": 934, "PBEsol": 894, "RPBE": 904}, "methods'_range_as_%_of_their_mean": 4.3}, {"r²SCAN_wavenumber_cm⁻¹": 904, "degeneracy": 1, "lies": "15% above the host's phonon bands", "motion": "It mainly stretches O#5–O#3.", "shares_of_its_kinetic_energy": {"O#3": 0.49, "O#5": 0.49}, "moves_for_a_longest_of_1": {"O#1": "0.05 -0.04 -0.03", "O#3": "0.10 0.97 0.24", "O#4": "-0.05 0.08 0.00", "O#5": "-0.34 -0.83 -0.42"}, "changes_of_bonds_with_those_moves": {"O#1–O#4": -0.15, "O#3–O#5": 1.97, "O#3–Hf#9": 0.56, "O#3–Hf#10": -0.51, "O#3–Zr#11": -0.35}, "isotopes_in_r²SCAN": [{"change": "¹⁸O in place of ¹⁶O at O#1 and O#3", "wavenumber_cm⁻¹": 879, "shift_cm⁻¹": -24.7}, {"change": "¹⁸O in place of ¹⁶O at O#5", "wavenumber_cm⁻¹": 880, "shift_cm⁻¹": -24.6}], "by_method_cm⁻¹": {"r²SCAN": 904, "HSE06": 991, "PBEsol": 893, "RPBE": 869}, "methods'_range_as_%_of_their_mean": 13.4}, {"r²SCAN_wavenumber_cm⁻¹": 874, "degeneracy": 1, "lies": "12% above the host's phonon bands", "motion": "It mainly stretches O#7–Si#2.", "shares_of_its_kinetic_energy": {"O#7": 0.55, "Si#2": 0.33, "O#8": 0.05}, "moves_for_a_longest_of_1": {"O#1": "0.06 -0.01 -0.05", "Si#2": "-0.37 0.34 -0.30", "O#6": "-0.01 -0.05 -0.01", "O#7": "0.49 -0.45 0.75", "O#8": "0.18 -0.23 -0.11"}, "changes_of_bonds_with_those_moves": {"Si#2–O#7": 1.55, "Si#2–O#8": -0.64}, "isotopes_in_r²SCAN": [{"change": "³⁰Si in place of ²⁸Si at Si#2", "wavenumber_cm⁻¹": 865, "shift_cm⁻¹": -9.3}, {"change": "¹⁸O in place of ¹⁶O at O#7", "wavenumber_cm⁻¹": 852, "shift_cm⁻¹": -22.4}]}, {"r²SCAN_wavenumber_cm⁻¹": 828, "degeneracy": 1, "lies": "6% above the host's phonon bands, but so near them that the longest longitudinal optical waves, which the cell lacks, may reach it", "motion": "It mainly stretches O#8–Si#2.", "shares_of_its_kinetic_energy": {"O#8": 0.41, "O#6": 0.27, "Si#2": 0.12, "O#7": 0.11}, "moves_for_a_longest_of_1": {"Si#2": "0.37 -0.03 -0.16", "O#6": "-0.42 -0.57 -0.39", "O#7": "0.21 -0.25 0.39", "O#8": "-0.58 0.73 0.36"}, "changes_of_bonds_with_those_moves": {"Si#2–O#6": 0.82, "Si#2–O#7": 0.43, "Si#2–O#8": 1.29, "O#1–Si#2": -0.38}, "isotopes_in_r²SCAN": [{"change": "³⁰Si in place of ²⁸Si at Si#2", "wavenumber_cm⁻¹": 825, "shift_cm⁻¹": -3.4}]}], "light_atoms_in_r²SCAN": [{"atom": "Si#2", "neighbours_Å": {"O#6": 1.634, "O#7": 1.644, "O#8": 1.652, "O#1": 1.739}, "principal_axes": [{"axis": "-0.08 0.74 0.67", "force_constant_eV/Å²": 46.3, "own_wavenumber_cm⁻¹": 671, "quartiles_cm⁻¹": [360, 550, 930]}, {"axis": "0.72 -0.42 0.55", "force_constant_eV/Å²": 37.1, "own_wavenumber_cm⁻¹": 600, "quartiles_cm⁻¹": [290, 450, 870]}, {"axis": "0.69 0.53 -0.50", "force_constant_eV/Å²": 27.2, "own_wavenumber_cm⁻¹": 514, "quartiles_cm⁻¹": [240, 420, 700]}]}, {"atom": "O#1", "neighbours_Å": {"O#4": 1.464, "Si#2": 1.739, "Zr#12": 2.43}, "principal_axes": [{"axis": "0.64 -0.64 -0.42", "force_constant_eV/Å²": 26.7, "own_wavenumber_cm⁻¹": 674, "quartiles_cm⁻¹": [340, 500, 940]}, {"axis": "0.45 0.76 -0.48", "force_constant_eV/Å²": 20.3, "own_wavenumber_cm⁻¹": 587, "quartiles_cm⁻¹": [380, 660, 700]}, {"axis": "-0.62 -0.12 -0.77", "force_constant_eV/Å²": 4.92, "own_wavenumber_cm⁻¹": 289, "quartiles_cm⁻¹": [200, 220, 310]}]}, {"atom": "O#3", "neighbours_Å": {"O#5": 1.471, "Hf#9": 2.226, "Hf#10": 2.261, "Zr#11": 2.28}, "principal_axes": [{"axis": "0.04 0.98 0.20", "force_constant_eV/Å²": 27.3, "own_wavenumber_cm⁻¹": 681, "quartiles_cm⁻¹": [290, 690, 900]}, {"axis": "0.97 0.00 -0.24", "force_constant_eV/Å²": 11.5, "own_wavenumber_cm⁻¹": 442, "quartiles_cm⁻¹": [420, 450, 480]}, {"axis": "-0.23 0.20 -0.95", "force_constant_eV/Å²": 9.42, "own_wavenumber_cm⁻¹": 400, "quartiles_cm⁻¹": [340, 410, 440]}]}], "bonds_by_method_Å": {"mean from Si#2 to O#6, O#7 and O#8": {"r²SCAN": 1.643, "HSE06": 1.641, "PBEsol": 1.657, "RPBE": 1.656}, "O#1–O#4": {"r²SCAN": 1.464, "HSE06": 1.433, "PBEsol": 1.456, "RPBE": 1.471}, "O#3–O#5": {"r²SCAN": 1.471, "HSE06": 1.441, "PBEsol": 1.464, "RPBE": 1.482}}, "host_crystal": {"primitive_cell_Å": ["0.0000 5.0511 0.0000", "-0.0077 0.0000 5.0781", "5.2654 0.0000 -0.0080"], "supercell_matrices": {"96 sites": [[0, 0, 2], [1, 2, 0], [-2, 0, 1]]}}, "run_times": ["r²SCAN relaxation, force constants and local modes, in VASP, in the small cell (97 atoms): 4,451 s on 32 vCPUs (AMD EPYC).", "HSE06 relaxation and displacements, in VASP, in the small cell (97 atoms): 9,322 s on 32 vCPUs (AMD EPYC).", "PBEsol relaxation and displacements, in VASP, in the small cell (97 atoms): 1,665 s on 16 vCPUs (AMD EPYC).", "RPBE relaxation and displacements, in VASP, in the small cell (97 atoms): 1,495 s on 16 vCPUs (AMD EPYC).", "r²SCAN single point at another spin, in VASP, in the small cell (97 atoms): 396 s on 16 vCPUs (AMD EPYC)."]}